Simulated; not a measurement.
{"reaction": "B(CH3)3 + CH3SH → B(CH3)2(SCH3) + CH4", "what": "Protolysis in the gas: the CH3S of CH3SH takes the place of CH3 on B, and that leaves with its H.", "about": "One reaction of two uncharged molecules in the gas. The first is a precursor for atomic layer or chemical vapour deposition, a fragment of one or the product of its earlier exchanges, and the other a co-reactant, etchant, by-product or radical that it may meet. Such reactions run where doses overlap, and are only analogues of those on a surface. The reaction was listed by rule, so the same pair may react faster in another way, and its molecules may never have been made. Each is taken as a monomer, though some, such as BH3 and many of Al's, dimerise. Formulas show which atoms are joined, and no multiple bonds.", "method": {"program": "PySCF 2.15.1, in Gaussian basis sets with density fitting. Elements beyond Kr have scalar-relativistic core potentials, and lighter ones no relativity.", "search": "The learned potential OrbMol-v2 searched each molecule's shapes, conformers and spins. It sought the path from random guesses with the bonds half made, and by drawing the free molecules together, and followed each saddle down on both sides. Isomers of one complex are taken to interconvert freely.", "structures": "The lowest few forms of each molecule and the lowest path's saddles were relaxed in ωB97X-D3(BJ), in def2-TZVP with def2-SVP on C and H. So were that path's intermediates, and the reactants' complex and the deepest one where the potential binds them by over 34 kJ/mol, in one whole spin. That functional also gave the harmonic vibrations (by finite differences), the dipoles, the Mayer bond orders and the Hirshfeld charges, whose free atoms are spherical, spin-restricted Hartree–Fock ones.", "energies": "Single points on those structures in def2-TZVPD, with no counterpoise correction. ωB97M-V is the main method, and each molecule has the spin that is lowest in it. Open shells are unrestricted, and so is a singlet saddle, pair's complex or molecule with a partly filled d shell, where ωB97X-D3(BJ) finds that lower. Those states were tested for stability only in that functional, from which the others start. The d⁰ molecules of Cr, Ru and Os were tested too, unless a doubt says otherwise, but are taken as open shells only where all four functionals prefer that by 8 kJ/mol or more, since exact exchange favours it. Other singlet molecules are restricted and untested. r²SCAN has no exact exchange, and usually puts barriers too low. Spin–orbit coupling is left out, but for the levels of free O, OH and halogen atoms, which are from separate first-order PBE0 runs in our DFT code.", "CCSD(T)": "On restricted Hartree–Fock orbitals with a frozen core, in def2-TZVPP, plus MP2's change on going to def2-QZVPP. It isn't extrapolated to a complete basis. Transition metals' outer s and p shells, and the d shells of Ga to Br and In to I, are correlated in these valence bases with no counterpoise correction, which overbinds their saddles and complexes (by up to 26 kJ/mol, or 39%, in a few tests in MP2).", "thermal_terms": "Ideal gases at 1 bar, of rigid rotors with unscaled harmonic vibrations, each in one conformer. The entropy of modes under about 100 cm⁻¹ is damped by Grimme's formula. All the methods share these terms.", "rates": "Transition-state theory from the free reactants over each saddle, with Eckart's tunnelling. That is in series with their meeting, as hard spheres 5 Å across, and with the products' parting, by detailed balance with such a meeting (or for a single product, with its falling apart at kT/h). They're forward rates, in the limit of high pressure, with any complex in a steady state. An error of 10 kJ/mol changes one eightfold at 300 °C. The shared entropies' error can be tenfold too, and isn't in the spread."}, "known_errors": ["Against measurements on small molecules, ωB97M-V missed three of our five marks. Its reaction enthalpies are off by 7 kJ/mol on average (8%) in 27 cases with no transition metal, which passed, and by 20 (24%) in 14 with one, which missed. Its 16 rates of abstraction are off threefold on average, which passed. Its 12 other rates are off twentyfold, and their changes between like cases by 106%, which missed. The worst are its only two of transition metals: Ti(NMe2)4 with NH3 is ten million times too slow, for no known reason, and Fe(CO)4 with H2, which changes spin, 20,000 times too fast. Its 20 activation energies are off by 7 kJ/mol (42%), which missed. In that order CCSD(T), which lacks that Ti case, is off by 6%, 16%, elevenfold, eightfold and 21%. Four more cases have no calculated rate. Nearly all the rates are of silanes and germanes, and none is of Mo, W, Ru, Rh or Ir, nor of an exchange between centres, a silylation, an addition to an oxo or a transfer of O.", "In 47 random cases with a rate, most of them small, a separate search from other random starts gave one over ten times higher in 1 (2%), by 300,000 times, and over ten times lower in 2.", "DFT refines only the potential's lowest saddle for a stage, unless that fails. "], "molecules": {"B(CH3)3": {"spin": "singlet", "reacting_bonds": ["B–C 1.58 Å, order 1.19"], "charges_e": ["B +0.20"], "dipole_D": 0.02, "symmetry_number": 6}, "CH3SH": {"spin": "singlet", "reacting_bonds": ["H–S 1.34 Å, order 0.98"], "dipole_D": 1.59, "symmetry_number": 1}, "B(CH3)2(SCH3)": {"spin": "singlet", "reacting_bonds": ["B–S 1.79 Å, order 1.38"], "charges_e": ["B +0.13"], "dipole_D": 1.54, "symmetry_number": 1}, "CH4": {"spin": "singlet", "reacting_bonds": ["H–C 1.10 Å, order 1.00"], "dipole_D": 0.0, "symmetry_number": 12}}, "reaction_enthalpy_at_298_K_kJ_mol": {"ωB97M-V": -87.2, "PW6B95-D3(BJ)": -94.1, "PBE0-D3(BJ)": -92.0, "r²SCAN-D4": -94.8, "CCSD(T)": -91.8, "range": "7.6 kJ/mol, 8% of their mean size", "signs": "agree"}, "of_which_zero_point_kJ_mol": 6.4, "reaction_entropy_at_298_K_J_mol_K": -27.3, "ωB97M-V_reaction_free_energy_at_1_bar_kJ_mol": {"100 °C": -77.3, "200 °C": -75.0, "300 °C": -72.8, "400 °C": -70.6}, "paths": [{"whole_spin": "singlet", "tries": 128, "path": "The lowest found. A lower one may exist.", "stages": [{"saddle_between": "the reactants' complex and the products' complex, by descents on the potential, whose saddle is like this one", "imaginary_mode_cm-1": "1078i", "enthalpy_over_the_free_reactants_at_298_K_kJ_mol": {"ωB97M-V": 89.4, "PW6B95-D3(BJ)": 81.2, "PBE0-D3(BJ)": 65.2, "r²SCAN-D4": 65.5, "CCSD(T)": 85.6, "range": "24.2 kJ/mol, 31% of their mean size", "signs": "agree"}, "of_which_zero_point_kJ_mol": 7.3, "entropy_at_298_K_J_mol_K": -180.8, "parting": ["B–C 1.77 Å, order 0.79", "H–S 1.61 Å, order 0.46"], "forming": ["B–S 2.06 Å, order 0.73", "H–C 1.43 Å, order 0.32"], "other_bonds_between_the_two": ["B–H 1.40 Å, order 0.20"], "charge_on_the_first_reactants_atoms_e": -0.1, "structure_Å": "C 0.00 0.00 0.00; H 0.86 -0.10 0.68; H -0.55 -0.96 0.03; H -0.66 0.78 0.42; B 0.51 0.31 -1.48; C 1.20 1.94 -1.52; H 2.02 1.69 -0.83; H 0.61 2.75 -1.05; H 1.66 2.30 -2.45; C 1.53 -0.68 -2.21; H 2.49 -0.71 -1.67; H 1.75 -0.39 -3.25; H 1.13 -1.71 -2.23; C -2.36 1.21 -1.80; H -2.72 0.54 -1.01; H -2.00 2.14 -1.34; H -3.20 1.46 -2.47; S -1.07 0.43 -2.79; H 0.11 1.39 -2.27"}]}], "rates": {"°C": [100, 200, 300, 400], "log10_rate_constant_cm3_per_molecule_and_s": {"ωB97M-V": [-27.9, -25.1, -23.3, -21.9], "PW6B95-D3(BJ)": [-26.8, -24.2, -22.5, -21.2], "PBE0-D3(BJ)": [-24.5, -22.5, -21.0, -20.0], "r²SCAN-D4": [-24.6, -22.5, -21.1, -20.0], "CCSD(T)": [-27.4, -24.7, -22.9, -21.6], "range": [3.4, 2.6, 2.3, 1.9]}, "ωB97M-V_log10_chance_per_collision": [-18.6, -15.8, -14.0, -12.6], "ωB97M-V_limited_at_300_°C_by": "a saddle", "ωB97M-V_tunnelling_factor_at_the_highest_saddle": [2.3, 1.6, 1.4, 1.3]}, "run_times": ["search over shapes, conformers and spins, with the learned potential OrbMol-v2, 4 runs (5 to 14 atoms): 9 to 31 s each on 4 vCPUs (AMD EPYC, Intel Xeon).", "ωB97X-D3(BJ) relaxations and vibrations, and single points in four functionals, in PySCF, 3 runs (5 to 13 atoms): 15 to 238 s each on 4 vCPUs (AMD EPYC).", "ωB97X-D3(BJ) relaxations and vibrations, and single points in four functionals, in PySCF (14 atoms): 236 s on 8 vCPUs (AMD EPYC).", "search for a reaction's path, with the learned potential OrbMol-v2, 2 runs (19 atoms): 483 to 504 s each on 16 vCPUs (AMD EPYC).", "ωB97X-D3(BJ) saddle search and vibrations, and single points in four functionals, in PySCF (19 atoms): 491 s on 8 vCPUs (AMD EPYC).", "CCSD(T) in a triple-zeta basis, and MP2 in that and a quadruple-zeta one, in PySCF (19 atoms): 3,106 s on 16 vCPUs (AMD EPYC).", "CCSD(T) in a triple-zeta basis, and MP2 in that and a quadruple-zeta one, in PySCF, 2 runs (13 to 14 atoms): 343 to 585 s each on 8 vCPUs (AMD EPYC).", "CCSD(T) in a triple-zeta basis, and MP2 in that and a quadruple-zeta one, in PySCF, 2 runs (5 to 6 atoms): 7 to 28 s each on 4 vCPUs (AMD EPYC)."]}